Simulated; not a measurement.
{"formula": "CsCe2S6", "space_group": "Amm2", "property": "orbital make-up of the electronic states", "method": {"name": "r²SCAN+rVV10, with Löwdin's projections of the states", "program": "our DFT code", "known_error": "In our tests on 61 crystals, our DFT code and VASP agreed within 0.05 eV on a centre and 1 point on a share nine times in ten, but another choice of orbitals often changes a share by 10 to 60% of itself, and typically moves a centre by 0.1 eV, or by 0.3 for an early metal's d and 0.7 for a metal's p."}, "notes": ["Our DFT code projects the states on free atoms' orbitals, made orthogonal by Löwdin's method, and our own script averages over energy, so counts and shares are approximate.", "A shell's centre is the mean energy of the middle 80% of its filled states, over all its element's atoms, and its marks are the means around their 10% and 90% points. Its count includes its share of the bonds, so a formally empty shell has one too.", "Energies are from the Fermi level, and states are counted down to −12 eV, or −17 for Cs 5p, Ce 5d and S 3p. A shell may have gaps between its marks, so its centre is a mean and needn't be a level. Weight in a distant band can pull a mark far out, and the centre too.", "Densities of states are of both spins, and are converged to about 5%, except beside narrow peaks and in dips. Those at the Fermi level are averaged over about 0.1 eV, so beside a steep edge they take in its tail.", "The empty d shell of Cs isn't projected on, though those of Ca, Sr and Ba are. So the other atoms' figures take in part of that weight, and can read up to about a fifth higher than they would beside one of those three.", "The rest of the states lies in shells that aren't named, such as most elements' outer s, or in no orbital, as between the atoms. Most metals' empty p shells aren't projected on, so their neighbours' counts and shares take in part of that weight.", "The d shell of Ce is wide enough to take in part of the neighbours' states, so its weight in the filled states and at the Fermi level can be too high.", "These states are calculated without spin–orbit coupling, which would split Ce 4f and Cs 5p.", "The remaining notes are on the crystal's structure and ground state.", "r²SCAN leaves the 4f electron of trivalent Ce at the Fermi level, which can make an insulator a metal. A partly filled 4f shell has several states in r²SCAN, and a calculation can end in one that is up to 0.1 eV per atom above the lowest.", "r²SCAN+rVV10 can give a metal moments that are too large, or that the real one lacks, and can choose the wrong order."], "caution": "The crystal's structure or ground state is in some doubt; see the notes after the results.", "values": {"filled_shells": {"Cs 5p": {"electrons_per_atom": 6.0, "centre_eV": -9.05, "lower_mark_eV": -9.4, "upper_mark_eV": -8.7}, "Ce 5d": {"electrons_per_atom": 2.0, "centre_eV": null, "lower_mark_eV": null, "upper_mark_eV": -1.7}, "Ce 4f": {"electrons_per_atom": 1.1, "centre_eV": -1.01, "lower_mark_eV": -2.7, "upper_mark_eV": 0.0}, "S 3p": {"electrons_per_atom": 4.4, "centre_eV": -3.18, "lower_mark_eV": -5.4, "upper_mark_eV": -1.5}}, "states_at_the_fermi_level_per_eV_per_atom": 0.53, "mean_states_per_eV_per_atom_in_ranges_from_the_fermi_level": {"−1.5 to 0 eV": 0.35, "−0.3 to 0 eV": 0.37, "0 to 0.3 eV": 0.37, "0 to 1.5 eV": 1.74}, "shares_at_the_fermi_level_percent": {"Ce 4f": 96, "Ce 5d": 2, "S 3p": 2, "the rest": 1}, "states_at_the_fermi_level_per_eV_per_atom_of_its_element": {"Ce 5d": 0.041, "Ce 4f": 2.27, "S 3p": 0.013}}, "structure": {"cell": {"a": 5.442, "b": 4.098, "c": 22.528}, "sites": [["Cs", "2a", 0, 0, 0], ["Ce", "2a", 0, 0, 0.1974], ["Ce", "2b", 0.5, 0, 0.8183], ["S", "2a", 0, 0, 0.7826], ["S", "2b", 0.5, 0, 0.2337], ["S", "4c", 0.1919, 0, 0.6206], ["S", "4c", 0.3089, 0, 0.3955]], "relaxed_in": "r²SCAN+rVV10", "starting_structure": "a guess, made by putting other elements into another crystal's structure, and relaxing or resizing it with learned potentials"}, "ground_state": {"method": "r²SCAN+rVV10", "program": "our DFT code", "energy_above_hull_meV_per_atom": 0, "magnetic_order": "ferromagnetic", "kind_of_order_is_decided_in_this_method": false}, "notes_on_the_results": {"notes": ["Part of Ce 5d lies far down, among the s bands, which pull its lower mark down to −12.4 eV, and can pull its centre too, which comes out at −4.29 eV, so neither is given as a value.", "Within 1.5 eV of the Fermi level the density of states, per eV and atom and averaged over about 0.1 eV, is highest (3.99) at +0.80 eV. It stays above half of that from +0.63 to +1.08 eV. Unaveraged, it is under 0.002, as in a gap or a very light band, from about −1.02 to −0.12 eV.", "The remaining notes are on the crystal's structure and ground state.", "The magnetic order is undecided, since the lowest states are too close to rank with confidence."]}, "run_times": {"this_property": ["Our DFT code, r²SCAN+rVV10 single point with density of states (9 atoms, 567 k-points, 3,072-point k-mesh for the density of states, spin-polarised): 4.5 min on 16 vCPUs (Intel Xeon)."]}}